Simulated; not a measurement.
{"series": "Local modes of C_Si–C_Si(+2) across hosts", "what_changes": "the host", "about": "These values are gathered from the members' own records, and the series may have further members that aren't given here. A pair of members is compared in the methods that have both. The methods disagree on it if two put it in opposite orders, each by more than any stated margin, and it's otherwise too close to tell if one is within that margin. Signs are counted likewise. A percentage is null where the mean size is within the margin. Agreement between methods doesn't show that they're right.", "quantities": [{"quantity": "the harmonic wavenumber of the highest local vibrational mode of the defect's light atoms and their neighbours, in cm⁻¹", "methods_and_checks": ["Plane-wave PAW DFT in VASP, by finite displacements, in cells of 64 to 224 sites. Each method relaxes the defect itself, on one fixed lattice. A mode counts as local only outside the host's phonon bands, so a defect with none may still vibrate faster than one whose mode lies in a gap between them. Another method's value is for the mode that is highest in r²SCAN, though it may not be that method's own highest. It's r²SCAN's value times their ratio, which may be from a smaller cell or fewer k-points. A small v is a vacancy. For modes of heavier atoms, r²SCAN passed a check against 45 measured lines in semiconductors, with none in an oxide. It found no mode for one. Its harmonic values of the rest were 2.0% off on average and 9% at worst, and its changes between defects in one host were 8% off, with the right sign in 269 of the 270 that were over 3%. HSE06 was about 2% off, and PBEsol and RPBE 3 to 4% too low."], "members": [{"member": "3C-SiC", "note": "In r²SCAN it lies 15% above the host's phonon bands. The light atom with the largest share is C (53%), which is nearest to C at 1.48 Å and C at 1.61 Å. Its form may be metastable in r²SCAN.", "r²SCAN": 1112.0, "HSE06": 1197.0}, {"member": "4H-SiC", "note": "In r²SCAN it lies 12% above the host's phonon bands. The light atom with the largest share is C (53%), which is nearest to C at 1.50 Å and C at 1.62 Å. Its form may be metastable in r²SCAN. Its structure changed much as it was relaxed.", "r²SCAN": 1074.0, "HSE06": 1177.0, "PBEsol": 1054.0, "RPBE": 1043.0}], "agreement": {"margin": 10.0, "all methods": {"on_each_member's_sign": {"agree": 2, "disagree": 0}, "on_each_pair's_order": {"agree": 1, "disagree": 0}}, "HSE06 against r²SCAN": {"on_each_member's_sign": {"agree": 2, "disagree": 0}, "on_each_pair's_order": {"agree": 1, "disagree": 0}, "mean_difference": 94.0, "mean_absolute_difference_as_percent_of_the_mean_size": 8.6, "mean_absolute_difference_in_changes_between_members_as_percent_of_their_mean_size": 47.4}}}]}